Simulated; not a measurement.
{"series": "The slip by 1/3[1 -1 0 0] on (0 0 0 1) in hcp Zr, by normal strain", "what_changes": "the normal strain", "about": "These values are gathered from the members' own records, and the series may have further members that aren't given here. A pair of members is compared in the methods that have both. The methods disagree on it if two put it in opposite orders, each by more than any stated margin, and it's otherwise too close to tell if one is within that margin. Signs are counted likewise. A percentage is null where the mean size is within the margin. Agreement between methods doesn't show that they're right.", "quantities": [{"quantity": "the highest energy on the straight path, in mJ/m²", "methods_and_checks": [{"for": ["−3% of normal strain", "+3% of normal strain"], "about": "r²SCAN relaxed a member in the DFT code, with plane waves and PAW, and any other functional is a single point on that structure, scaled to its own volume but for HSE06 and TASK. The strain lies along the normal, with the plane's lattice held. Every functional's energy is at r²SCAN's constant normal stress, and counts the work done against that, which is most of the strain's effect, so their agreement on it says little. The energy of slip hasn't been checked against measurements. The effect of strain or of carriers hasn't been checked against measurements."}, {"for": ["none"], "about": "r²SCAN relaxed a member in the DFT code, with plane waves and PAW, and any other functional is a single point on that structure, scaled to its own volume but for HSE06 and TASK. The energy of slip hasn't been checked against measurements."}], "members": [{"member": "−3% of normal strain", "r2SCAN": 366.0, "PBEsol": 249.0, "RPBE": 302.0, "LDA": 202.0}, {"member": "none", "r2SCAN": 356.0, "PBEsol": 254.0, "RPBE": 290.0, "LDA": 218.0}, {"member": "+3% of normal strain", "r2SCAN": 335.0, "PBEsol": 244.0, "RPBE": 267.0, "LDA": 216.0}], "agreement": {"margin": 5.0, "all methods": {"on_each_member's_sign": {"agree": 3, "disagree": 0}, "on_each_pair's_order": {"agree": 0, "disagree": 2, "too_close_to_tell": 1}}, "PBEsol against r2SCAN": {"on_each_member's_sign": {"agree": 3, "disagree": 0}, "on_each_pair's_order": {"agree": 1, "disagree": 0, "too_close_to_tell": 2}, "mean_difference": -103.0, "mean_absolute_difference_as_percent_of_the_mean_size": 29.3, "mean_absolute_difference_in_changes_between_members_as_percent_of_their_mean_size": 83.9}, "RPBE against r2SCAN": {"on_each_member's_sign": {"agree": 3, "disagree": 0}, "on_each_pair's_order": {"agree": 3, "disagree": 0}, "mean_difference": -66.0, "mean_absolute_difference_as_percent_of_the_mean_size": 18.7, "mean_absolute_difference_in_changes_between_members_as_percent_of_their_mean_size": 12.9}, "LDA against r2SCAN": {"on_each_member's_sign": {"agree": 3, "disagree": 0}, "on_each_pair's_order": {"agree": 0, "disagree": 2, "too_close_to_tell": 1}, "mean_difference": -140.0, "mean_absolute_difference_as_percent_of_the_mean_size": 39.8, "mean_absolute_difference_in_changes_between_members_as_percent_of_their_mean_size": 145.2}}}]}